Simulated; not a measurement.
{"formula": "Sr2Pb(OH)8", "space_group": "P2_1/c", "property": "band gap", "method": {"name": "HSE06, without phonons or spin–orbit coupling, but for the values that name the coupling", "program": "dft", "known_error": "In our tests on crystals other than halides to which it gave 4 to 6 eV, HSE06 missed 14 measured band gaps by 0.4 eV on average, nearly always too narrow, and 28 edges of absorption by as much, either way."}, "notes": ["The change that spin–orbit coupling makes to the gap is from HSE06 made self-consistent with it."], "values": {"band_gap_eV": 4.21, "gap_type": "direct", "valence_top_at": "Γ", "conduction_bottom_at": "Γ", "least_direct_gap_eV": 4.21, "band_gap_with_spin_orbit_eV": 4.23, "least_direct_gap_with_spin_orbit_eV": 4.23}, "structure": {"cell": {"a": 6.054, "b": 11.172, "c": 6.165, "beta": 112.5}, "sites": [["Sr", "4e", 0.2785, 0.1303, 0.6039], ["Pb", "2a", 0, 0, 0], ["O", "4e", 0.024, 0.1791, 0.8635], ["O", "4e", 0.1199, 0.5617, 0.2319], ["O", "4e", 0.3652, 0.0297, 0.2487], ["O", "4e", 0.4407, 0.7245, 0.4699], ["H", "4e", 0.1361, 0.7046, 0.7388], ["H", "4e", 0.2396, 0.6242, 0.3181], ["H", "4e", 0.3601, 0.7427, 0.0647], ["H", "4e", 0.4295, 0.0871, 0.17]], "relaxed_in": "r²SCAN", "starting_structure": "a guess, made by putting other elements into another crystal's structure, and relaxing or resizing it with learned potentials"}, "ground_state": {"method": "r²SCAN", "program": "dft", "energy_above_hull_meV_per_atom": 0, "band_gap_eV": 3.11, "band_gap_with_spin_orbit_eV": 3.13, "magnetic_order": "none"}, "run_times": {"this_property": ["HSE06 single point with band energies (38 atoms, 18 k-points, bands at 6 k-points): 28 s on 16 vCPUs (Intel Xeon).", "HSE06 single point (38 atoms, 12 k-points): 12 s on 16 vCPUs (Intel Xeon).", "HSE06+SOC single point (38 atoms, 12 k-points): 1.7 min on 16 vCPUs (Intel Xeon).", "Together these used 37 vCPU-minutes."]}}